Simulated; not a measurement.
{"series": "Competing phases: a (hkl) superlattice of perovskite SrTiO₃ and CaHfO₃, with 1 and 1 planes of cations in turn, stress-free", "what_changes": "the layers' plane", "about": "These values are gathered from the members' own records, and the series may have further members that aren't given here. A pair of members is compared in the methods that have both. The methods disagree on it if two put it in opposite orders, each by more than any stated margin, and it's otherwise too close to tell if one is within that margin. Signs are counted likewise. A percentage is null where the mean size is within the margin. Agreement between methods doesn't show that they're right.", "quantities": [{"quantity": "its energy over the compounds into which it could split, in meV per formula unit", "methods_and_checks": ["DFT in VASP at 0 K, in small ordered cells, from structures that the learned potential PET-MAD proposed. Each functional has its own relaxations, but for HSE06, which is on the r²SCAN+rVV10 structures. For such cells it has no check against measurements."], "members": [{"member": "(001)", "r²SCAN+rVV10": 135.8, "PBEsol": 124.4, "LDA": 141.8, "HSE06": 126.1}, {"member": "(110)", "r²SCAN+rVV10": 106.9, "PBEsol": 94.0, "LDA": 114.2, "HSE06": 89.6}, {"member": "(111)", "r²SCAN+rVV10": 132.5, "PBEsol": 122.0, "LDA": 129.9, "HSE06": 124.6}], "agreement": {"margin": 1.5, "all methods": {"on_each_member's_sign": {"agree": 3, "disagree": 0}, "on_each_pair's_order": {"agree": 2, "disagree": 0, "too_close_to_tell": 1}}, "PBEsol against r²SCAN+rVV10": {"on_each_member's_sign": {"agree": 3, "disagree": 0}, "on_each_pair's_order": {"agree": 3, "disagree": 0}, "mean_difference": -11.6, "mean_absolute_difference_as_percent_of_the_mean_size": 9.3, "mean_absolute_difference_in_changes_between_members_as_percent_of_their_mean_size": 8.3}, "LDA against r²SCAN+rVV10": {"on_each_member's_sign": {"agree": 3, "disagree": 0}, "on_each_pair's_order": {"agree": 3, "disagree": 0}, "mean_difference": 3.57, "mean_absolute_difference_as_percent_of_the_mean_size": 4.2, "mean_absolute_difference_in_changes_between_members_as_percent_of_their_mean_size": 34.3}, "HSE06 against r²SCAN+rVV10": {"on_each_member's_sign": {"agree": 3, "disagree": 0}, "on_each_pair's_order": {"agree": 2, "disagree": 0, "too_close_to_tell": 1}, "mean_difference": -11.6, "mean_absolute_difference_as_percent_of_the_mean_size": 9.3, "mean_absolute_difference_in_changes_between_members_as_percent_of_their_mean_size": 32.5}}}]}